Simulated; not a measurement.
{"reaction": "Ni(dmap)2 + H → Ni(CH3N(CH3)CH2CH(CH2)O)(dmap) + H2", "what": "Abstraction in the gas: H takes H from C.", "abbreviations": {"dmap": "1-dimethylamino-2-propoxide, C5H12NO"}, "about": "One reaction of two uncharged molecules in the gas. The first is a precursor for atomic layer or chemical vapour deposition, a fragment of one or the product of its earlier exchanges, and the other a co-reactant, etchant, by-product or radical that it may meet. Such reactions run where doses overlap, and are only analogues of those on a surface. The reaction was listed by rule, so the same pair may react faster in another way, and its molecules may never have been made. Each is taken as a monomer, though some, such as BH3 and many of Al's, dimerise. Formulas show which atoms are joined, and no multiple bonds.", "method": {"program": "PySCF 2.15.1, in Gaussian basis sets with density fitting. Elements beyond Kr have scalar-relativistic core potentials, and lighter ones no relativity.", "search": "The learned potential OrbMol-v2 searched each molecule's shapes, conformers and spins. It sought the path from random guesses with the bonds half made, and by drawing the free molecules together, and followed each saddle down on both sides. Isomers of one complex are taken to interconvert freely.", "structures": "The lowest few forms of each molecule and the lowest path's saddles were relaxed in ωB97X-D3(BJ), in def2-TZVP with def2-SVP on C and H. So were that path's intermediates, and the reactants' complex and the deepest one where the potential binds them by over 34 kJ/mol, in one whole spin. That functional also gave the harmonic vibrations (by finite differences), the dipoles, the Mayer bond orders and the Hirshfeld charges, whose free atoms are spherical, spin-restricted Hartree–Fock ones.", "energies": "Single points on those structures in def2-TZVPD, with no counterpoise correction. ωB97M-V is the main method, and each molecule has the spin that is lowest in it. Open shells are unrestricted, and so is a singlet saddle, pair's complex or molecule with a partly filled d shell, where ωB97X-D3(BJ) finds that lower. Those states were tested for stability only in that functional, from which the others start. The d⁰ molecules of Cr, Ru and Os were tested too, unless a doubt says otherwise, but are taken as open shells only where all four functionals prefer that by 8 kJ/mol or more, since exact exchange favours it. Other singlet molecules are restricted and untested. r²SCAN has no exact exchange, and usually puts barriers too low. Spin–orbit coupling is left out, but for the levels of free O, OH and halogen atoms, which are from separate first-order PBE0 runs in our DFT code.", "thermal_terms": "Ideal gases at 1 bar, of rigid rotors with unscaled harmonic vibrations, each in one conformer. The entropy of modes under about 100 cm⁻¹ is damped by Grimme's formula. All the methods share these terms.", "rates": "Transition-state theory from the free reactants over each saddle, with Eckart's tunnelling. That is in series with their meeting, as hard spheres 5 Å across, and with the products' parting, by detailed balance with such a meeting (or for a single product, with its falling apart at kT/h). They're forward rates, in the limit of high pressure, with any complex in a steady state. An error of 10 kJ/mol changes one eightfold at 300 °C. The shared entropies' error can be tenfold too, and isn't in the spread."}, "known_errors": ["Against measurements on small molecules, ωB97M-V missed three of our five marks. Its reaction enthalpies are off by 7 kJ/mol on average (8%) in 27 cases with no transition metal, which passed, and by 20 (24%) in 14 with one, which missed. Its 16 rates of abstraction are off threefold on average, which passed. Its 12 other rates are off twentyfold, and their changes between like cases by 106%, which missed. The worst are its only two of transition metals: Ti(NMe2)4 with NH3 is ten million times too slow, for no known reason, and Fe(CO)4 with H2, which changes spin, 20,000 times too fast. Its 20 activation energies are off by 7 kJ/mol (42%), which missed. In that order CCSD(T), which lacks that Ti case, is off by 6%, 16%, elevenfold, eightfold and 21%. Four more cases have no calculated rate. Nearly all the rates are of silanes and germanes, and none is of Mo, W, Ru, Rh or Ir, nor of an exchange between centres, a silylation, an addition to an oxo or a transfer of O.", "In 47 random cases with a rate, most of them small, a separate search from other random starts gave one over ten times higher in 1 (2%), by 300,000 times, and over ten times lower in 2.", "DFT refines only the potential's lowest saddle for a stage, unless that fails. "], "molecules": {"Ni(dmap)2": {"spin": "singlet", "other_spins_over_it_kJ_mol": {"triplet": {"ωB97M-V": 12.9, "PW6B95-D3(BJ)": 12.9, "PBE0-D3(BJ)": 5.3, "r²SCAN-D4": 21.1}}, "reacting_bonds": ["C–H 1.10 Å, order 0.96"], "charges_e": ["Ni +0.17", "C -0.13"], "dipole_D": 0.41, "symmetry_number": 2}, "H": {"spin": "doublet", "dipole_D": 0.0, "symmetry_number": 1}, "Ni(CH3N(CH3)CH2CH(CH2)O)(dmap)": {"spin": "doublet", "other_spins_over_it_kJ_mol": {"quartet": {"ωB97M-V": 15.7, "PW6B95-D3(BJ)": 16.2, "PBE0-D3(BJ)": 8.2, "r²SCAN-D4": 24.3}}, "charges_e": ["Ni +0.17"], "dipole_D": 0.46, "symmetry_number": 1}, "H2": {"spin": "singlet", "reacting_bonds": ["H–H 0.76 Å, order 1.00"], "dipole_D": 0.0, "symmetry_number": 2}}, "reaction_enthalpy_at_298_K_kJ_mol": {"ωB97M-V": -3.1, "PW6B95-D3(BJ)": -6.5, "PBE0-D3(BJ)": -1.9, "r²SCAN-D4": -21.5, "range": "19.6 kJ/mol, 238% of their mean size", "signs": "too near zero to tell"}, "of_which_zero_point_kJ_mol": -13.4, "reaction_entropy_at_298_K_J_mol_K": 34.7, "ωB97M-V_reaction_free_energy_at_1_bar_kJ_mol": {"100 °C": -16.1, "200 °C": -19.8, "300 °C": -23.8, "400 °C": -27.8}, "paths": [{"whole_spin": "doublet", "tries": 224, "path": "The lowest found. A lower one may exist.", "stages": [{"saddle_between": "the reactants' complex and the products' complex, by descents on the potential, whose saddle is like this one", "imaginary_mode_cm-1": "1288i", "enthalpy_over_the_free_reactants_at_298_K_kJ_mol": {"ωB97M-V": 38.8, "PW6B95-D3(BJ)": 29.3, "PBE0-D3(BJ)": 25.0, "r²SCAN-D4": 6.6, "range": "32.2 kJ/mol, 129% of their mean size", "signs": "agree"}, "of_which_zero_point_kJ_mol": -6.3, "entropy_at_298_K_J_mol_K": -87.9, "parting": ["C–H 1.41 Å, order 0.42"], "forming": ["H–H 0.92 Å, order 0.56"], "charge_on_the_first_reactants_atoms_e": 0.05, "spin_on_them": 0.62, "structure_Å": "Ni 0.00 0.00 0.00; C -0.32 -0.41 -4.01; H 0.34 -0.12 -4.84; H -1.21 0.24 -4.02; H -0.67 -1.45 -4.19; C 0.38 -0.33 -2.66; H 1.28 -0.99 -2.71; O -0.47 -0.72 -1.63; C 0.85 1.10 -2.37; H 0.00 1.77 -2.50; H 1.68 1.44 -3.02; N 1.25 1.17 -0.94; C 2.60 0.60 -0.73; H 2.80 0.61 0.35; H 2.63 -0.43 -1.09; H 3.36 1.20 -1.26; C 1.22 2.56 -0.45; H 0.21 2.96 -0.58; H 1.45 2.55 0.62; H 1.95 3.18 -1.00; C -0.06 0.79 3.94; H -0.80 1.60 3.86; H 0.90 1.14 4.34; H -0.55 -0.02 4.98; C 0.05 -0.09 2.72; H 0.73 -0.93 2.96; O 0.54 0.66 1.64; C -1.32 -0.65 2.32; H -2.04 0.18 2.28; H -1.70 -1.42 3.02; N -1.21 -1.21 0.95; C -0.57 -2.53 0.94; H 0.42 -2.47 1.42; H -1.19 -3.27 1.49; H -0.44 -2.85 -0.10; C -2.54 -1.30 0.31; H -3.19 -2.00 0.87; H -3.00 -0.31 0.29; H -2.40 -1.64 -0.72; H -0.88 -0.59 5.63"}], "lowest_complexes_found": [{"what": "the reactants' complex", "enthalpy_over_the_free_reactants_at_298_K_kJ_mol": {"ωB97M-V": -77.0, "PW6B95-D3(BJ)": -76.2, "PBE0-D3(BJ)": -78.8, "r²SCAN-D4": -109.8, "range": "33.6 kJ/mol, 39% of their mean size", "signs": "agree"}, "entropy_at_298_K_J_mol_K": -90.9, "parting": ["C–H 1.10 Å, order 0.95"], "forming": ["H–H 2.31 Å, order 0.00"], "other_bonds_between_the_two": ["Ni–H 1.44 Å, order 0.91"], "charge_on_the_first_reactants_atoms_e": 0.03, "spin_on_them": 0.96}]}], "rates": {"°C": [100, 200, 300, 400], "log10_rate_constant_cm3_per_molecule_and_s": {"ωB97M-V": [-15.9, -14.8, -14.0, -13.5], "PW6B95-D3(BJ)": [-14.6, -13.8, -13.2, -12.7], "PBE0-D3(BJ)": [-14.0, -13.3, -12.8, -12.4], "r²SCAN-D4": [-11.6, -11.3, -11.1, -11.0], "range": [4.3, 3.5, 2.9, 2.5]}, "ωB97M-V_log10_chance_per_collision": [-7.3, -6.2, -5.5, -4.9], "ωB97M-V_limited_at_300_°C_by": "a saddle", "ωB97M-V_tunnelling_factor_at_the_highest_saddle": [3.2, 2.0, 1.6, 1.4]}, "doubts": ["Some of these results are doubtful; see the notes after them."], "notes_on_the_results": {"doubts": ["The doublet saddle mixes spins (⟨S²⟩ is 0.85 in ωB97M-V, for 0.75), so one determinant describes it poorly, and nothing was projected out."]}, "run_times": ["search over shapes, conformers and spins, with the learned potential OrbMol-v2, 2 runs (38 to 39 atoms): 171 to 266 s each on 16 vCPUs (AMD EPYC, Intel Xeon).", "ωB97X-D3(BJ) relaxations and vibrations, and single points in four functionals, in PySCF (39 atoms): 8,293 s on 32 vCPUs (AMD EPYC).", "ωB97X-D3(BJ) relaxations and vibrations, and single points in four functionals, in PySCF, 2 runs (1 to 2 atoms): 3 to 8 s each on 4 vCPUs (AMD EPYC).", "ωB97X-D3(BJ) relaxations and vibrations, and single points in four functionals, in PySCF (38 atoms): 34,571 s on 16 vCPUs (Intel Xeon).", "search over shapes, conformers and spins, with the learned potential OrbMol-v2 (2 atoms): 12 s on 4 vCPUs (Intel Xeon).", "search for a reaction's path, with the learned potential OrbMol-v2, 2 runs (40 atoms): 1,422 to 3,477 s each on 16 vCPUs (AMD EPYC, Intel Xeon).", "ωB97X-D3(BJ) saddle search and vibrations, and single points in four functionals, in PySCF (40 atoms): 13,502 s on 32 vCPUs (AMD EPYC).", "ωB97X-D3(BJ) relaxation of a complex, its vibrations, and single points in four functionals, in PySCF (40 atoms): 9,543 s on 32 vCPUs (AMD EPYC)."]}